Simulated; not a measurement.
{"title": "Ordered monolayers of R–SO₃H (R = octadecyl) on bare GaN(10-10)", "method": "Plane-wave PAW DFT in VASP 6.6.1, at 0 K with no vibrations. rev-vdW-DF2 relaxed the structures, and r²SCAN+rVV10, optB88-vdW and BEEF-vdW are single points on those. The three vdW-DFs use VASP's recommended PAW datasets at 500 eV, and r²SCAN+rVV10 harder ones at 600 eV. The single points have real-space projectors, a dipole correction and on a metal a finer mesh of k-points than the relaxations. Smearing is Gaussian, of 0.15 eV on a metal and otherwise 0.03, and energies are extrapolated to none. At each density, rigid molecules with extended chains were packed from random starts, the learned potential PET-MAD-S with D3 relaxed and varied the best of those, and DFT relaxed the lowest few. The free molecule is the lowest of up to four conformers, with its chain extended. A second search on the potential began from the lowest arrangements of the heads and their protons that it had found with ethyl tails.", "known_errors": "This kind of calculation missed our marks against measured monolayers, each of which was compared at its measured density, or else at the one with the lowest energy per molecule. For 33 layers the change of work function was off by 0.5 to 0.6 eV (69 to 87%, by the functional), mostly too negative, which is about as poor as guessing one value. Only 8 of those were measured from a clean face, and there rev-vdW-DF2 was off by 0.4 eV (56%). The tilts of 22 were off by 23° (109%), mostly too large. The thicknesses of 13 were off by 18%, and the densities of 18 by 19%, both mostly too small. The energies are unchecked. A second, harder search of 55 random layers found a packing over 0.1 eV lower for 3 of them, by up to 0.3 eV (16%). It moved their changes of work function, which depend strongly on the packing, by about 0.14 eV (12%) on average, and by up to 1.6 eV. Finer k-points moved 16 layers' energies by at most 0.02 eV (0.3% on average). The layer is a perfect crystal with at most three molecules in its cell, on a flat face. So small a cell can space the heads unevenly, which overstates a layer's crowding. A real layer has disordered chains, domains and pinholes, and may rebuild the face, as thiolates do on Cu, Ag and Au by binding adatoms. The search started from the stated form of the head, with acidic protons free to move, so another form may be lower. No barrier to forming the layer, or to its falling apart, was calculated. The energies leave out the entropy that a gas loses on binding, and any solvent, so they don't by themselves say which density forms. ", "face": {"name": "bare GaN(10-10)", "made": "The slab was cut from the bulk crystal, with 4 bilayers and a bare, relaxed back. The lowest 2 are held. It keeps the lattice constants of r²SCAN+rVV10, and was relaxed again in each layer's own cell."}, "molecule": {"formula": "C₁₈H₃₈O₃S", "smiles": "OS(=O)(=O)CCCCCCCCCCCCCCCCCC", "R": "octadecyl"}, "equation": "R–SO₃H → RSO₃* + H*", "notation": "* marks what is on the face, and a negative energy is downhill from the clean face and the gas. The H* is on one of the face's anions. A tilt is from the face's normal, and the thickness runs from the clean face's highest atom to each molecule's highest, both other than H, and is averaged over the cell's molecules. The change of work function is that of the vacuum level over the face, against that under the slab. It leaves out band bending.", "layers": [{"molecules_per_nm²": 4.06, "area_per_molecule_Å²": 24.7, "molecules_in_the_cell": 2, "k_points": "2×3", "energy_of_the_equation_per_molecule_eV": {"rev-vdW-DF2": -4.89, "r²SCAN+rVV10": -5.25, "optB88-vdW": -5.69, "BEEF-vdW": -4.24}, "energy_per_area_in_rev-vdW-DF2_eV_per_nm²": -19.8, "change_of_work_function_eV": {"rev-vdW-DF2": -0.1, "r²SCAN+rVV10": -0.02, "optB88-vdW": -0.09, "BEEF-vdW": 0.03}, "tilt_of_each_tail_degrees": [45, 46], "thickness_Å": 19.1, "gauche_bonds_within_the_cell's_tails": 0, "each_molecule's_bonds_to_the_face_Å": ["O–Ga 1.98, O–Ga 2.01", "O–Ga 1.91"], "packings_relaxed_with_the_potential": 476, "DFT's_other_packings_above_it_eV_per_molecule": [0.09, 0.1]}, {"molecules_per_nm²": 3.04, "area_per_molecule_Å²": 32.9, "molecules_in_the_cell": 1, "k_points": "3×3", "energy_of_the_equation_per_molecule_eV": {"rev-vdW-DF2": -5.16, "r²SCAN+rVV10": -5.45, "optB88-vdW": -5.9, "BEEF-vdW": -4.81}, "energy_per_area_in_rev-vdW-DF2_eV_per_nm²": -15.7, "change_of_work_function_eV": {"rev-vdW-DF2": -0.44, "r²SCAN+rVV10": -0.38, "optB88-vdW": -0.43, "BEEF-vdW": -0.34}, "tilt_of_each_tail_degrees": [54], "thickness_Å": 16.2, "gauche_bonds_within_the_cell's_tails": 0, "each_molecule's_bonds_to_the_face_Å": ["O–Ga 1.98, O–Ga 2.03"], "packings_relaxed_with_the_potential": 240, "DFT's_other_packings_above_it_eV_per_molecule": [0.12, 0.15]}, {"molecules_per_nm²": 2.43, "area_per_molecule_Å²": 41.1, "molecules_in_the_cell": 2, "k_points": "1×3", "energy_of_the_equation_per_molecule_eV": {"rev-vdW-DF2": -5.1, "r²SCAN+rVV10": -5.46, "optB88-vdW": -5.85, "BEEF-vdW": -4.67}, "energy_per_area_in_rev-vdW-DF2_eV_per_nm²": -12.4, "change_of_work_function_eV": {"rev-vdW-DF2": -0.44, "r²SCAN+rVV10": -0.39, "optB88-vdW": -0.44, "BEEF-vdW": -0.35}, "tilt_of_each_tail_degrees": [61, 67], "thickness_Å": 12.7, "gauche_bonds_within_the_cell's_tails": 0, "each_molecule's_bonds_to_the_face_Å": ["O–Ga 1.96, O–Ga 1.99", "O–Ga 1.96, O–Ga 2.07"], "packings_relaxed_with_the_potential": 480, "DFT's_other_packings_above_it_eV_per_molecule": [0.01, 0.09]}], "between_the_densities": {"molecules_per_nm²_with_the_lowest_energy_per_molecule": {"rev-vdW-DF2": 3.04, "r²SCAN+rVV10": 2.43, "optB88-vdW": 3.04, "BEEF-vdW": 3.04}, "one_density_is_within_0.05_eV_of_the_lowest_in_every_method": true, "energy_of_each_added_molecule_eV": {"from 2.43 to 3.04 per nm²": {"rev-vdW-DF2": -5.4, "r²SCAN+rVV10": -5.4, "optB88-vdW": -6.1, "BEEF-vdW": -5.4}, "from 3.04 to 4.06 per nm²": {"rev-vdW-DF2": -4.1, "r²SCAN+rVV10": -4.7, "optB88-vdW": -5.1, "BEEF-vdW": -2.5}}, "note": "An added molecule's energy is a small difference between two layers, which magnifies their errors several times."}, "structure_of_one_layer": {"molecules_per_nm²": 4.06, "cell_Å": [[8.376, 4.547, 0.0], [-2.469, 4.547, 0.0], [0.0, 0.0, 54.0]], "atoms_Å": ["Ga 4.11 2.42 1.25 held", "N 3.26 3.99 1.00 held", "Ga 4.36 5.29 1.80 held", "N 3.43 7.00 1.88 held", "Ga 5.57 3.05 3.78 held", "N 4.65 4.75 3.73 held", "Ga 5.75 6.06 4.62 held", "N 4.81 7.78 4.65 held", "Ga 4.51 8.34 6.51", "N 6.05 5.52 6.51", "Ga -1.23 2.27 7.44", "N -2.16 3.99 7.46", "Ga -2.46 4.54 9.30", "N -0.91 1.71 9.35", "Ga 0.21 3.03 10.20", "N -0.73 4.70 10.18", "Ga 6.90 3.93 1.25 held", "N 6.05 5.51 1.00 held", "Ga -1.23 2.26 1.80 held", "N -2.16 3.97 1.88 held", "Ga -0.01 0.02 3.78 held", "N -0.94 1.72 3.73 held", "Ga 0.16 3.03 4.62 held", "N -0.77 4.75 4.65 held", "Ga -1.07 5.31 6.51", "N 0.45 2.47 6.49", "Ga 1.55 3.80 7.40", "N 0.61 5.51 7.42", "Ga 0.38 6.10 9.30", "N 1.86 3.23 9.24", "Ga 2.88 4.64 10.12", "N 2.01 6.29 10.19", "Ga 1.32 0.90 1.25 held", "N 0.46 2.48 1.00 held", "Ga 1.56 3.78 1.80 held", "N 0.64 5.49 1.88 held", "Ga 2.78 1.54 3.78 held", "N 1.86 3.24 3.73 held", "Ga 2.95 4.55 4.62 held", "N 2.02 6.26 4.65 held", "Ga 1.72 6.83 6.51", "N 3.26 4.00 6.49", "Ga 4.34 5.31 7.42", "N 3.42 7.04 7.43", "Ga 3.04 7.56 9.31", "N 4.63 4.75 9.28", "Ga 5.71 6.05 10.17", "N 4.81 7.76 10.16", "O 2.81 4.21 12.06", "S 1.94 3.27 12.83", "O 1.10 3.92 13.80", "O 1.14 2.40 11.87", "C 3.06 2.19 13.67", "C 3.77 2.92 14.80", "C 4.71 1.98 15.56", "C 5.45 2.66 16.71", "C 6.46 1.73 17.38", "C 7.19 2.34 18.58", "C 8.24 1.41 19.18", "C 8.97 1.97 20.39", "C 10.03 1.02 20.95", "C 10.78 1.57 22.16", "C 11.82 0.61 22.72", "C 12.58 1.15 23.93", "C 13.63 0.18 24.47", "C 14.38 0.71 25.69", "C 15.43 -0.27 26.23", "C 16.18 0.24 27.46", "C 17.24 -0.74 27.97", "C 17.97 -0.24 29.21", "H 3.75 1.82 12.89", "H 2.45 1.35 14.03", "H 3.02 3.35 15.49", "H 4.34 3.78 14.39", "H 5.44 1.55 14.86", "H 4.12 1.13 15.96", "H 5.97 3.56 16.32", "H 4.72 3.04 17.46", "H 5.95 0.81 17.70", "H 7.20 1.42 16.62", "H 7.67 3.30 18.28", "H 6.45 2.62 19.36", "H 8.97 1.14 18.39", "H 7.75 0.45 19.46", "H 8.24 2.22 21.18", "H 9.45 2.93 20.11", "H 10.76 0.77 20.15", "H 9.55 0.06 21.22", "H 11.26 2.53 21.90", "H 10.05 1.82 22.96", "H 12.55 0.36 21.92", "H 11.34 -0.35 22.98", "H 13.07 2.11 23.67", "H 11.86 1.39 24.73", "H 14.35 -0.06 23.67", "H 13.14 -0.79 24.73", "H 14.87 1.67 25.44", "H 13.66 0.94 26.50", "H 16.16 -0.49 25.42", "H 14.95 -1.23 26.46", "H 15.45 0.45 28.27", "H 16.66 1.21 27.23", "H 16.76 -1.71 28.18", "H 17.97 -0.93 27.16", "H 17.27 -0.10 30.05", "H 18.46 0.73 29.03", "H 18.74 -0.95 29.54", "O 6.81 7.42 12.53", "S 6.21 6.21 13.10", "O 5.09 6.42 14.00", "O 5.80 5.29 11.92", "C 7.42 5.18 13.90", "C 7.94 5.70 15.23", "C 8.93 4.69 15.81", "C 9.66 5.20 17.05", "C 10.68 4.19 17.59", "C 11.46 4.71 18.80", "C 12.50 3.73 19.33", "C 13.27 4.26 20.53", "C 14.32 3.29 21.07", "C 15.08 3.83 22.28", "C 16.13 2.86 22.82", "C 16.88 3.40 24.04", "C 17.93 2.43 24.59", "C 18.67 2.97 25.81", "C 19.73 2.00 26.34", "C 20.47 2.51 27.57", "C 21.52 1.52 28.09", "C 22.25 2.03 29.33", "H 8.23 5.05 13.17", "H 6.92 4.20 14.02", "H 7.10 5.86 15.94", "H 8.43 6.68 15.09", "H 9.68 4.42 15.04", "H 8.40 3.75 16.05", "H 10.18 6.15 16.81", "H 8.93 5.44 17.85", "H 10.17 3.25 17.86", "H 11.39 3.93 16.78", "H 11.95 5.67 18.53", "H 10.75 4.96 19.61", "H 13.22 3.49 18.51", "H 12.01 2.78 19.59", "H 12.56 4.51 21.34", "H 13.76 5.22 20.27", "H 15.04 3.05 20.26", "H 13.83 2.33 21.33", "H 15.56 4.79 22.02", "H 14.35 4.07 23.09", "H 16.85 2.62 22.02", "H 15.64 1.90 23.08", "H 17.36 4.36 23.78", "H 16.15 3.64 24.84", "H 18.65 2.20 23.79", "H 17.44 1.47 24.84", "H 19.15 3.93 25.56", "H 17.94 3.19 26.61", "H 20.46 1.78 25.54", "H 19.24 1.03 26.58", "H 19.74 2.72 28.38", "H 20.96 3.47 27.34", "H 21.03 0.55 28.31", "H 22.25 1.32 27.29", "H 21.55 2.18 30.17", "H 22.75 2.99 29.14", "H 23.02 1.31 29.67", "H -0.89 5.02 11.15", "H 4.64 8.05 11.14"]}, "run_times": ["rev-vdW-DF2 relaxation of a molecule in VASP, with the learned potential PET-MAD-S choosing the steps, 3 runs (60 atoms): 833 to 1,070 s each on 32 vCPUs (AMD EPYC).", "single points of a molecule in VASP, in rev-vdW-DF2, optB88-vdW, BEEF-vdW (60 atoms): 626 s on 32 vCPUs (AMD EPYC).", "single points of a molecule in VASP, in r²SCAN+rVV10 (60 atoms): 760 s on 32 vCPUs (AMD EPYC).", "search over packings with the learned potential PET-MAD-S and D3, 12 runs (72 to 200 atoms): 644 to 2,700 s each on 32 vCPUs (AMD EPYC, Intel Xeon).", "rev-vdW-DF2 relaxation in VASP, with the learned potential PET-MAD-S choosing the steps, 12 runs (80 to 200 atoms): 804 to 6,284 s each on 32 vCPUs (AMD EPYC, Intel Xeon).", "rev-vdW-DF2 relaxation in VASP, with the learned potential PET-MAD-S choosing the steps, 6 runs (32 to 48 atoms): 364 to 823 s each on 16 vCPUs (AMD EPYC, Intel Xeon).", "single points in VASP, in rev-vdW-DF2, optB88-vdW, BEEF-vdW, 4 runs (80 to 200 atoms): 697 to 4,705 s each on 32 vCPUs (AMD EPYC, Intel Xeon).", "single points in VASP, in r²SCAN+rVV10, 6 runs (32 to 200 atoms): 1,562 to 8,772 s each on 32 vCPUs (AMD EPYC, Intel Xeon).", "single points in VASP, in rev-vdW-DF2, with spin, 3 runs (92 to 200 atoms): 510 to 2,328 s each on 32 vCPUs (AMD EPYC, Intel Xeon).", "single points in VASP, in rev-vdW-DF2, optB88-vdW, BEEF-vdW, 2 runs (32 to 48 atoms): 1,169 to 1,304 s each on 16 vCPUs (AMD EPYC, Intel Xeon).", "search over packings with the learned potential PET-MAD-S and D3, 6 runs (44 to 92 atoms): 156 to 638 s each on 16 vCPUs (AMD EPYC, Intel Xeon)."]}